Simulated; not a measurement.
{"formula": "CaSb3F15", "space_group": "P2_12_12_1", "property": "Bader charges", "method": {"name": "r²SCAN, with Bader's analysis of the density", "program": "our DFT code", "known_error": "In our tests on over 100 crystals, our DFT code's and VASP's mean charges of an element differed by 0.01 e in the median, and by about 0.3 e at most, in perchlorates, where our DFT code's match a calculation with all the electrons."}, "notes": ["Sites are numbered by element in the order of the structure's list, and are given only where an element's atoms differ by 0.05 e or more.", "A Bader charge is not an oxidation state: in a salt it's usually smaller, and in an alloy it also counts how the atoms share the space.", "Our own script averages the atoms' charges, and gives any maximum of the density on a bond between two like atoms of a non-metal or metalloid to those atoms.", "The values leave out spin–orbit coupling.", "The remaining notes are on the crystal's structure and ground state.", "The gap of a halide in r²SCAN is typically 25 to 35% too narrow, by our tests."], "values": {"mean_charges_e": {"Ca": 1.75, "Sb": 3.04, "F": -0.72}, "charges_of_unlike_sites_e": {"Sb1": 2.27, "Sb2": 3.42, "Sb3": 3.42, "F1": -0.72, "F2": -0.73, "F3": -0.74, "F4": -0.76, "F5": -0.7, "F6": -0.74, "F7": -0.74, "F8": -0.68, "F9": -0.72, "F10": -0.7, "F11": -0.75, "F12": -0.74, "F13": -0.74, "F14": -0.71, "F15": -0.7}, "mean_basin_volumes_Å3": {"Ca": 11.5, "Sb": 12.3, "F": 15.8}}, "structure": {"cell": {"a": 10.663, "b": 10.263, "c": 11.382}, "sites": [["Ca", "4a", 0.1147, 0.2502, 0.3865], ["Sb", "4a", 0.0084, 0.7171, 0.7599], ["Sb", "4a", 0.1916, 0.009, 0.1039], ["Sb", "4a", 0.1933, 0.4928, 0.0999], ["F", "4a", 0.0328, 0.5464, 0.8209], ["F", "4a", 0.0401, 0.5875, 0.0847], ["F", "4a", 0.0693, 0.874, 0.1228], ["F", "4a", 0.0438, 0.2723, 0.5818], ["F", "4a", 0.0932, 0.0773, 0.9829], ["F", "4a", 0.105, 0.1128, 0.2177], ["F", "4a", 0.1255, 0.3994, 0.2306], ["F", "4a", 0.133, 0.3641, 0.9996], ["F", "4a", 0.1517, 0.5969, 0.6154], ["F", "4a", 0.1837, 0.8647, 0.5844], ["F", "4a", 0.1772, 0.7654, 0.8109], ["F", "4a", 0.2237, 0.0998, 0.4934], ["F", "4a", 0.2362, 0.4135, 0.4708], ["F", "4a", 0.219, 0.0726, 0.7269], ["F", "4a", 0.2516, 0.3774, 0.7037]], "relaxed_in": "r²SCAN", "starting_structure": "a guess, made by putting other elements into another crystal's structure, and relaxing or resizing it with learned potentials"}, "ground_state": {"method": "r²SCAN", "program": "our DFT code", "energy_above_hull_meV_per_atom": 0, "magnetic_order": "none"}, "notes_on_the_results": {"notes": ["The basins leave out 8% of the cell, where the density is under 0.001 electrons per bohr³."]}, "run_times": {"this_property": ["Our DFT code, r²SCAN single point with Bader charges (76 atoms, 36 k-points): 81 s on 16 vCPUs (Intel Xeon)."]}}